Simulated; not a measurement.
{"property": "capture of carriers at a defect's level", "host": "silicon", "formula": "Si", "space_group": "Fd-3m", "defect": "an interstitial vanadium (V, which isn't a vacancy)", "symbol": "V_i", "level": "(0/-1)", "method": "Every value is calculated by DFT, and not measured, in a plane-wave PAW program. The cell has 216 sites, on r²SCAN's lattice. Each charge's start came from a search of many sites, shapes and spins in r²SCAN and HSE06, on an earlier build. HSE06 relaxed those starts. To find two states that a downhill path joins, one charge's structure is then given the other charge and relaxed. There is no spin–orbit coupling, dispersion term, vibrational entropy or narrowing of the gap by vibrations.", "no_result_in_HSE06": "When the lowest V_i(0) was given an electron, a carrier stayed spread over the cell as it relaxed. When the lowest V_i(-1) was given a hole, it relaxed to a state 0.07 eV above the lowest V_i(0), which has a net spin of 5 μB against this one's 1. No two localised states with their level in the gap were obtained. So it has no curves, which doesn't show that the real defect lacks this level.", "run_times": ["HSE06 relaxation and search for lower electronic states in the DFT code, 4 runs (217 atoms): 83 to 231 s each on one H200."]}